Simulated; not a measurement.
{"material": "P6₃/mmc CuAlO₂(10-10) on F-43m GaP(110)", "family": "junctions of semiconductors and insulators", "design": {"substrate": "GaP", "film": "CuAlO2 P6_3/mmc", "fit": 1}, "method": "One abrupt interface between two stoichiometric slabs in vacuum, at 0 K, with the film strained to the substrate. Indices are on the axes of each space group's standard setting. Each crystal was relaxed beforehand in r²SCAN+rVV10 in VASP. The learned potential PET-MAD ranked its faces and endings, and with D3 chose the arrangement, and but for magnetic metals and some other magnets set the film's thinning and inner displacements and each slab's far face, which DFT holds as they are. r²SCAN+rVV10 in our DFT code (PAW, 480 eV, dipole correction) relaxed up to 6 Å on each side of the interface, and the same atoms of each slab alone, for up to three pairs of endings. The values are those of the pair with the highest work of separation less the cost of its two cuts, which is the potential's less what the bare slabs gain in DFT. Band edges are those of the unstrained bulk crystals in HSE06, plus any spin–orbit shift from r²SCAN in VASP, lined up by the atoms' potentials in each slab's middle, and followed to the interface along any field there.", "check_against_measurements": {"summary": "The valence offsets were compared with published measurements on 103 pairs, whatever face was measured, and the conduction offsets on 40, many of them derived from measured gaps. They were 0.91 and 0.93 eV off (root mean square). Half of the valence offsets were within 0.38 eV, but 19 missed by over 1 eV, and the worst by 3.9 eV. Sorted afterwards, those with a face that is said to be made neutral by a partly filled plane, or with a warning of a field, did no better than predicting no change, and those with a gap of over 6 eV were about 1.2 eV off. The work and the dipole are unchecked. About a fifth of the library was added after this comparison: most of its magnets, ordered alloys and semimetals, every crystal of over 24 atoms, and those with Pr, Nd or a noble gas.", "properties": {"valence offset": {"bar": "missed, with a mean error in a change of 0.92 eV, against a bar of 0.35 and 1.76 for predicting no change", "least_change_taken_as_resolved": "0.95 eV"}, "conduction offset": {"bar": "missed, with a mean error in a change of 0.70 eV, against a bar of 0.35 and 1.42 for predicting no change", "least_change_taken_as_resolved": "0.95 eV"}}}, "known_limit": "Our DFT code often warns that a k-mesh, which is shifted off Γ, lacks the crystal's symmetry. For 107 bulk crystals with that warning, the HSE06 gaps were within 0.1 eV of VASP's. Its effect on the slabs is untested.", "warnings": ["Nothing tests how far the two crystals would react in time, or whether this interface could be grown. Other faces, endings or oxygen contents can give very different values."], "substrate": {"formula": "GaP", "space_group": "F-43m", "lattice_lengths_A": [5.434, 5.434, 5.434], "face": "(110)", "cells_in_the_ending": 1, "outer_planes_before_relaxing": "GaP, GaP at 1.9 Å", "on_the_relaxed_bare_face": "each element's outermost atom lies at a depth of 0.0 Å for P and 0.6 Å for Ga", "hse06_gap_eV": 2.21, "r2scan_rvv10_gap_without_spin_orbit_coupling_eV": 1.79, "spin_orbit_coupling_included": true, "bare_ionisation_energy_eV": 5.75, "bare_electron_affinity_eV": 3.54}, "film": {"formula": "CuAlO2", "space_group": "P6_3/mmc", "lattice_lengths_A": [2.834, 2.834, 11.297], "face": "(10-10)", "cells_in_the_ending": 1, "outer_planes_before_relaxing": "CuO₂, Al₂ at 0.8 Å, CuO₂ at 1.6 Å, CuO₂ at 2.5 Å", "on_the_relaxed_bare_face": "each element's outermost atom lies at a depth of 0.0 Å for O, 0.0 Å for Cu and 0.8 Å for Al", "note": "The lattice lengths are the unstrained crystal's, and the bare levels the strained film's.", "hse06_gap_eV": 3.5, "r2scan_rvv10_gap_without_spin_orbit_coupling_eV": 2.26, "spin_orbit_coupling_included": true, "bare_ionisation_energy_eV": 6.2, "bare_electron_affinity_eV": 2.69}, "fit": "2 cells of CuAlO₂(10-10) on 3 of GaP(110), with [1-210] along [001], in 62.6 Å² and 188 atoms; the film is strained by +2.1% and −4.1% in the plane and +0.6% along its normal", "values": {"valence_offset_eV": -0.89, "conduction_offset_eV": 0.4, "work_of_separation_J_per_m2": 0.75, "shortest_distance_across_A": 2.03, "interface_dipole_eV": -0.44, "alignment": "straddling (type I), with the lower conduction edge in GaP and the higher valence edge in GaP"}, "standard_errors": {}, "definitions": {"valence_offset_eV": "The film's valence edge less the substrate's.", "conduction_offset_eV": "The film's conduction edge less the substrate's.", "work_of_separation_J_per_m2": "The energy to part the interface into two relaxed slabs, with the film still strained.", "shortest_distance_across_A": "The shortest distance between an atom of the substrate and one of the film.", "interface_dipole_eV": "How far joining raises the film's levels against the substrate's, from where a common vacuum level puts them."}, "search": ["the learned potential PET-MAD, with D3's dispersion, relaxed 32 placings, and has a work of separation of 0.75 J/m² for this one", "GaP ends, before relaxing and in one cell of its face, in GaP, GaP at 1.9 Å", "CuAlO₂ ends, before relaxing and in one cell of its face, in CuO₂, Al₂ at 0.8 Å, CuO₂ at 1.6 Å, CuO₂ at 2.5 Å"], "other_endings": [], "bonding": "shortest distance across 2.03 Å (O–Ga, the film's atom first); contacts within 1.17 times their covalent radii and 0.7 Å of both atoms' shortest: O–Ga 3.2 per nm² at 2.03 Å, Cu–P 3.2 per nm² at 2.37–2.63 Å", "structure": {"cell_A": [[0.0, 5.434, 0.0], [-11.528, 0.0, 0.0], [0.0, 0.0, 51.84]], "symbols": "Ga P Ga P Ga P Ga P Ga P Ga P Ga P Ga P Ga P Ga P Ga P Ga P Ga P Ga P Ga P Ga P Ga P Ga P Ga P Ga P Ga P Ga P Ga P Ga P Ga P Ga P Ga P Ga P Ga P Ga P Cu O O Al Al Cu O O Cu O O Al Al Cu O O Cu O O Al Al Cu O O Cu O O Al Al Cu O O Cu O O Al Al Cu O O Cu O O Al Al Cu O O Cu O O Al Al Cu O O Cu O O Al Al Cu O O Cu O O Al Al Cu O O Cu O O Al Al Cu O O Cu O O Al Al Cu O O Cu O O Al Al Cu O O Cu O O Al Al Cu O O Cu O O Al Al Cu O O Cu O O Al Al Cu O O Cu O O Al Al Cu O O", "substrate_atoms": 60, "positions_from_the_learned_potential_A": [[-5.77, 2.34, 7.39], [-7.69, 1.2, 6.79], [-7.69, 0.0, 8.84], [-5.77, 4.08, 8.92], [-5.76, 2.7, 10.85], [-7.69, 1.34, 10.82], [-7.69, 0.0, 12.75], [-5.76, 4.08, 12.75], [-5.76, 2.72, 14.67], [-7.69, 1.36, 14.67], [-7.69, 0.0, 16.59], [-5.76, 4.08, 16.59], [-5.76, 2.72, 18.52], [-7.69, 1.36, 18.52], [-7.68, 5.42, 20.39], [-5.76, 4.06, 20.45], [-5.75, 2.73, 22.41], [-7.69, 1.41, 22.27], [-7.69, 5.19, 23.82], [-5.85, 3.99, 24.41], [-1.93, 2.34, 7.39], [-3.85, 1.2, 6.79], [-3.84, 0.0, 8.84], [-1.92, 4.08, 8.92], [-1.92, 2.7, 10.85], [-3.84, 1.34, 10.82], [-3.84, 0.0, 12.75], [-1.92, 4.08, 12.75], [-1.92, 2.72, 14.67], [-3.84, 1.36, 14.67], [-3.84, 0.0, 16.59], [-1.92, 4.08, 16.59], [-1.92, 2.72, 18.52], [-3.84, 1.36, 18.52], [-3.85, 5.43, 20.44], [-1.92, 4.07, 20.41], [-1.92, 2.65, 22.28], [-3.87, 1.36, 22.37], [-3.9, 5.2, 24.08], [-1.92, 4.01, 24.12], [-9.61, 2.34, 7.39], [-0.01, 1.2, 6.79], [-0.0, 0.0, 8.84], [-9.61, 4.08, 8.92], [-9.61, 2.7, 10.85], [-0.0, 1.34, 10.82], [0.0, 0.0, 12.75], [-9.61, 4.08, 12.75], [-9.61, 2.72, 14.67], [0.0, 1.36, 14.67], [0.0, 0.0, 16.59], [-9.61, 4.08, 16.59], [-9.61, 2.72, 18.52], [0.0, 1.36, 18.52], [-11.52, 5.43, 20.44], [-9.61, 4.07, 20.45], [-9.62, 2.73, 22.4], [-11.5, 1.36, 22.37], [-11.47, 5.19, 24.08], [-9.52, 3.99, 24.41], [-7.69, 4.1, 45.05], [-9.56, 4.1, 45.04], [-5.82, 4.1, 45.03], [-10.36, 0.02, 44.21], [-5.01, 0.02, 44.21], [-1.92, 1.38, 43.43], [-0.01, 1.38, 43.53], [-3.83, 1.38, 43.53], [-7.69, 0.02, 42.54], [-9.57, 0.02, 42.52], [-5.8, 0.02, 42.52], [-10.59, 4.1, 41.76], [-4.78, 4.1, 41.76], [-1.92, 0.02, 40.97], [-0.04, 0.02, 40.95], [-3.8, 0.02, 40.95], [-7.69, 4.1, 40.11], [-9.59, 4.1, 40.11], [-5.79, 4.1, 40.11], [-10.57, 0.02, 39.29], [-4.8, 0.02, 39.29], [-1.92, 1.38, 38.47], [-0.03, 1.39, 38.46], [-3.81, 1.37, 38.46], [-7.69, 0.02, 37.64], [-9.58, 0.02, 37.64], [-5.8, 0.03, 37.64], [-10.57, 4.1, 36.82], [-4.8, 4.1, 36.82], [-1.92, 0.02, 36.0], [-0.03, 0.03, 35.99], [-3.81, 0.02, 35.99], [-7.69, 4.1, 35.17], [-9.58, 4.09, 35.17], [-5.8, 4.11, 35.17], [-10.57, 0.02, 34.35], [-4.8, 0.02, 34.35], [-1.92, 1.38, 33.53], [-0.03, 1.39, 33.52], [-3.81, 1.37, 33.52], [-7.69, 0.02, 32.7], [-9.58, 0.02, 32.7], [-5.8, 0.03, 32.7], [-10.57, 4.1, 31.88], [-4.8, 4.1, 31.88], [-1.92, 0.02, 31.06], [-0.03, 0.02, 31.05], [-3.82, 0.02, 31.05], [-7.68, 4.1, 30.21], [-9.57, 4.1, 30.21], [-5.8, 4.1, 30.21], [-10.56, 0.01, 29.42], [-4.81, 0.02, 29.42], [-1.92, 1.39, 28.62], [-0.03, 1.37, 28.64], [-3.8, 1.37, 28.64], [-7.68, 0.03, 27.73], [-9.58, 0.03, 27.64], [-5.78, 0.03, 27.64], [-10.61, 4.07, 26.88], [-4.76, 4.07, 26.88], [-1.92, 0.05, 26.28], [-11.52, 0.08, 26.08], [-3.84, 0.08, 26.08], [-7.69, 1.38, 45.05], [-9.56, 1.38, 45.04], [-5.82, 1.38, 45.03], [-10.36, 2.74, 44.21], [-5.01, 2.74, 44.21], [-1.92, 4.09, 43.43], [-0.01, 4.1, 43.53], [-3.83, 4.1, 43.53], [-7.69, 2.74, 42.54], [-9.57, 2.74, 42.52], [-5.8, 2.74, 42.52], [-10.59, 1.38, 41.76], [-4.78, 1.38, 41.76], [-1.92, 2.74, 40.97], [-0.04, 2.74, 40.95], [-3.8, 2.74, 40.95], [-7.69, 1.38, 40.11], [-9.59, 1.38, 40.11], [-5.79, 1.38, 40.11], [-10.57, 2.74, 39.29], [-4.8, 2.74, 39.29], [-1.92, 4.1, 38.47], [-0.03, 4.11, 38.46], [-3.81, 4.09, 38.46], [-7.69, 2.74, 37.64], [-9.58, 2.73, 37.64], [-5.8, 2.75, 37.64], [-10.57, 1.38, 36.82], [-4.8, 1.38, 36.82], [-1.92, 2.74, 36.0], [-0.03, 2.75, 35.99], [-3.81, 2.73, 35.99], [-7.69, 1.38, 35.17], [-9.58, 1.37, 35.17], [-5.8, 1.39, 35.17], [-10.57, 2.74, 34.35], [-4.8, 2.74, 34.35], [-1.92, 4.1, 33.53], [-0.03, 4.11, 33.52], [-3.81, 4.09, 33.52], [-7.69, 2.74, 32.7], [-9.58, 2.73, 32.7], [-5.8, 2.75, 32.7], [-10.57, 1.38, 31.88], [-4.8, 1.38, 31.88], [-1.92, 2.74, 31.06], [-0.02, 2.74, 31.05], [-3.82, 2.74, 31.05], [-7.68, 1.38, 30.21], [-9.57, 1.38, 30.21], [-5.8, 1.38, 30.21], [-10.56, 2.75, 29.41], [-4.81, 2.75, 29.41], [-1.92, 4.1, 28.59], [-0.02, 4.11, 28.58], [-3.82, 4.11, 28.58], [-7.68, 2.72, 27.79], [-9.57, 2.72, 27.7], [-5.8, 2.73, 27.7], [-10.71, 1.4, 27.01], [-4.66, 1.4, 27.01], [-1.92, 2.74, 26.07], [-0.04, 2.71, 26.21], [-3.79, 2.71, 26.21]], "relaxed_positions_A": [[-5.77, 2.34, 7.39], [-7.69, 1.2, 6.79], [-7.69, 0.0, 8.84], [-5.77, 4.08, 8.92], [-5.76, 2.7, 10.85], [-7.69, 1.34, 10.82], [-7.69, 0.0, 12.75], [-5.76, 4.08, 12.75], [-5.76, 2.72, 14.67], [-7.69, 1.36, 14.67], [-7.69, 0.0, 16.59], [-5.76, 4.08, 16.59], [-5.76, 2.72, 18.52], [-7.69, 1.36, 18.52], [-7.69, 5.41, 20.4], [-5.76, 4.07, 20.45], [-5.76, 2.73, 22.4], [-7.69, 1.41, 22.28], [-7.69, 5.18, 23.82], [-5.85, 3.98, 24.41], [-1.93, 2.34, 7.39], [-3.85, 1.2, 6.79], [-3.84, 0.0, 8.84], [-1.92, 4.08, 8.92], [-1.92, 2.7, 10.85], [-3.84, 1.34, 10.82], [-3.84, 0.0, 12.75], [-1.92, 4.08, 12.75], [-1.92, 2.72, 14.67], [-3.84, 1.36, 14.67], [-3.84, 0.0, 16.59], [-1.92, 4.08, 16.59], [-1.92, 2.72, 18.52], [-3.84, 1.36, 18.52], [-3.85, 5.44, 20.45], [-1.92, 4.08, 20.41], [-1.92, 2.68, 22.3], [-3.86, 1.36, 22.39], [-3.89, 5.2, 24.09], [-1.92, 4.0, 24.16], [-9.61, 2.34, 7.39], [-0.01, 1.2, 6.79], [-0.0, 0.0, 8.84], [-9.61, 4.08, 8.92], [-9.61, 2.7, 10.85], [-0.0, 1.34, 10.82], [0.0, 0.0, 12.75], [-9.61, 4.08, 12.75], [-9.61, 2.72, 14.67], [0.0, 1.36, 14.67], [0.0, 0.0, 16.59], [-9.61, 4.08, 16.59], [-9.61, 2.72, 18.52], [0.0, 1.36, 18.52], [-11.52, 5.44, 20.45], [-9.61, 4.07, 20.45], [-9.62, 2.73, 22.4], [-11.51, 1.36, 22.39], [-11.48, 5.2, 24.09], [-9.52, 3.98, 24.41], [-7.68, 4.09, 45.07], [-9.55, 4.09, 45.06], [-5.81, 4.09, 45.05], [-10.36, 0.01, 44.23], [-5.01, 0.02, 44.23], [-1.92, 1.37, 43.45], [-0.01, 1.37, 43.55], [-3.83, 1.37, 43.55], [-7.68, 0.01, 42.56], [-9.57, 0.01, 42.55], [-5.8, 0.01, 42.55], [-10.59, 4.09, 41.78], [-4.78, 4.09, 41.78], [-1.92, 0.01, 40.99], [-0.04, 0.02, 40.97], [-3.79, 0.01, 40.97], [-7.68, 4.09, 40.13], [-9.59, 4.09, 40.13], [-5.78, 4.09, 40.13], [-10.57, 0.01, 39.31], [-4.8, 0.01, 39.31], [-1.92, 1.37, 38.49], [-0.03, 1.38, 38.48], [-3.81, 1.37, 38.48], [-7.68, 0.01, 37.66], [-9.57, 0.01, 37.66], [-5.79, 0.02, 37.66], [-10.57, 4.09, 36.84], [-4.8, 4.09, 36.84], [-1.92, 0.01, 36.02], [-0.03, 0.02, 36.01], [-3.81, 0.01, 36.01], [-7.68, 4.09, 35.19], [-9.57, 4.08, 35.19], [-5.79, 4.1, 35.19], [-10.57, 0.01, 34.37], [-4.8, 0.01, 34.37], [-1.92, 1.37, 33.55], [-0.03, 1.38, 33.55], [-3.81, 1.37, 33.55], [-7.68, 0.01, 32.72], [-9.57, 0.01, 32.73], [-5.79, 0.02, 32.73], [-10.57, 4.09, 31.9], [-4.8, 4.09, 31.9], [-1.92, 0.01, 31.07], [-0.02, 0.01, 31.08], [-3.82, 0.01, 31.08], [-7.68, 4.09, 30.24], [-9.56, 4.09, 30.25], [-5.81, 4.09, 30.25], [-10.55, 0.01, 29.43], [-4.81, 0.01, 29.44], [-1.92, 1.39, 28.61], [-0.03, 1.36, 28.67], [-3.81, 1.36, 28.67], [-7.68, 0.02, 27.77], [-9.58, 0.02, 27.68], [-5.79, 0.02, 27.68], [-10.62, 4.06, 26.92], [-4.75, 4.06, 26.92], [-1.92, 0.07, 26.31], [-11.52, 0.06, 26.1], [-3.85, 0.06, 26.1], [-7.68, 1.37, 45.07], [-9.55, 1.37, 45.06], [-5.81, 1.37, 45.05], [-10.36, 2.73, 44.23], [-5.01, 2.73, 44.23], [-1.92, 4.09, 43.45], [-0.01, 4.09, 43.55], [-3.83, 4.09, 43.55], [-7.68, 2.73, 42.56], [-9.57, 2.73, 42.55], [-5.8, 2.73, 42.55], [-10.59, 1.37, 41.78], [-4.78, 1.37, 41.78], [-1.92, 2.73, 40.99], [-0.04, 2.73, 40.97], [-3.79, 2.73, 40.97], [-7.68, 1.37, 40.13], [-9.59, 1.37, 40.13], [-5.78, 1.37, 40.13], [-10.57, 2.73, 39.31], [-4.8, 2.73, 39.31], [-1.92, 4.09, 38.49], [-0.03, 4.1, 38.48], [-3.81, 4.08, 38.48], [-7.68, 2.73, 37.66], [-9.57, 2.73, 37.66], [-5.79, 2.74, 37.66], [-10.57, 1.37, 36.84], [-4.8, 1.37, 36.84], [-1.92, 2.73, 36.02], [-0.03, 2.74, 36.01], [-3.81, 2.73, 36.01], [-7.68, 1.37, 35.19], [-9.57, 1.37, 35.19], [-5.79, 1.38, 35.19], [-10.57, 2.73, 34.37], [-4.8, 2.73, 34.37], [-1.92, 4.09, 33.55], [-0.03, 4.1, 33.55], [-3.81, 4.08, 33.55], [-7.68, 2.73, 32.72], [-9.57, 2.73, 32.73], [-5.79, 2.74, 32.73], [-10.57, 1.37, 31.9], [-4.8, 1.37, 31.9], [-1.92, 2.73, 31.07], [-0.02, 2.74, 31.07], [-3.82, 2.73, 31.07], [-7.68, 1.37, 30.24], [-9.56, 1.37, 30.25], [-5.81, 1.37, 30.25], [-10.55, 2.74, 29.43], [-4.82, 2.74, 29.43], [-1.92, 4.09, 28.61], [-0.02, 4.1, 28.61], [-3.83, 4.1, 28.61], [-7.68, 2.72, 27.82], [-9.56, 2.72, 27.74], [-5.81, 2.72, 27.74], [-10.71, 1.39, 27.04], [-4.66, 1.39, 27.04], [-1.92, 2.73, 26.16], [-0.03, 2.71, 26.24], [-3.81, 2.71, 26.24]], "largest_force_eV_per_A": 0.032}, "run_times": ["structure search with the learned potential PET-MAD and D3 (188 atoms): 271 s on 16 vCPUs (Intel Xeon).", "r²SCAN+rVV10 potentials and edges of a bulk crystal in our DFT code, 2 runs (2 to 8 atoms): 3 to 6 s each on 16 vCPUs (AMD EPYC, Intel Xeon).", "HSE06 band edges of a bulk crystal in our DFT code, 2 runs (2 to 8 atoms): 8 to 10 s each on 16 vCPUs (Intel Xeon).", "r²SCAN+rVV10 relaxation of a slab in our DFT code, 3 runs (60 to 188 atoms): 56 to 1,587 s each on 16 vCPUs (Intel Xeon).", "r²SCAN+rVV10 single point of a slab in our DFT code, 3 runs (60 to 188 atoms): 35 to 239 s each on 16 vCPUs (Intel Xeon)."]}